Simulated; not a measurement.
{"series": "Paramagnetic pairs with Be on a site of Ga in wurtzite GaN, at the charge +1", "what_changes": "its partner (a small v is a vacancy)", "about": "These values are gathered from the members' own records, and the series may have further members that aren't given here. A pair of members is compared in the methods that have both. The methods disagree on it if two put it in opposite orders, each by more than any stated margin, and it's otherwise too close to tell if one is within that margin. Signs are counted likewise. A percentage is null where the mean size is within the margin. Agreement between methods doesn't show that they're right.", "quantities": [{"quantity": "the principal hyperfine coupling of ⁶⁹Ga, for the shell and along the axis where it's largest in HSE06, in MHz", "methods_and_checks": ["These are calculated by DFT in VASP, in HSE06, a dielectric-dependent PBE0, r²SCAN and PBEsol, all at HSE06's static structure, with no spin–orbit coupling. Even in the hybrids, a small isotropic part can be off by tens of per cent or more for that reason, as each record's tests on radicals show. Each cell has one k-point. For the same spin density a coupling goes as 1/S. Against measured couplings, HSE06's median error in size was 7% for nuclei other than transition-metal guests' own, which passed our check, and 39% for those, which missed it: d³ and d⁵ ions were too small, and the d⁷ and d⁸ ions of Co, Ni and Cu too large."], "members": [{"member": "Fe_Ga, S = 3/2", "note": "has opposed spins", "HSE06": 45.9, "DD-PBE0": 43.5, "r²SCAN": 47.9, "PBEsol": 45.8}, {"member": "Mn_Ga, S = 1", "HSE06": 40.0, "DD-PBE0": 37.9, "r²SCAN": 42.1, "PBEsol": 39.6}, {"member": "v_N, S = 1/2", "note": "never the lowest charge", "HSE06": 228.0, "DD-PBE0": 229.0, "r²SCAN": 246.0, "PBEsol": 252.0}], "agreement": {"margin": 1.0, "all methods": {"on_each_member's_sign": {"agree": 3, "disagree": 0}, "on_each_pair's_order": {"agree": 3, "disagree": 0}}, "DD-PBE0 against HSE06": {"on_each_member's_sign": {"agree": 3, "disagree": 0}, "on_each_pair's_order": {"agree": 3, "disagree": 0}, "mean_difference": -1.17, "mean_absolute_difference_as_percent_of_the_mean_size": 1.8, "mean_absolute_difference_in_changes_between_members_as_percent_of_their_mean_size": 1.8}, "r²SCAN against HSE06": {"on_each_member's_sign": {"agree": 3, "disagree": 0}, "on_each_pair's_order": {"agree": 3, "disagree": 0}, "mean_difference": 7.37, "mean_absolute_difference_as_percent_of_the_mean_size": 7.0, "mean_absolute_difference_in_changes_between_members_as_percent_of_their_mean_size": 8.5}, "PBEsol against HSE06": {"on_each_member's_sign": {"agree": 3, "disagree": 0}, "on_each_pair's_order": {"agree": 3, "disagree": 0}, "mean_difference": 7.83, "mean_absolute_difference_as_percent_of_the_mean_size": 7.8, "mean_absolute_difference_in_changes_between_members_as_percent_of_their_mean_size": 13.0}}}, {"quantity": "the principal hyperfine coupling of ¹⁴N, for the shell and along the axis where it's largest in HSE06, in MHz", "methods_and_checks": ["These are calculated by DFT in VASP, in HSE06, a dielectric-dependent PBE0, r²SCAN and PBEsol, all at HSE06's static structure, with no spin–orbit coupling. Even in the hybrids, a small isotropic part can be off by tens of per cent or more for that reason, as each record's tests on radicals show. Each cell has one k-point. For the same spin density a coupling goes as 1/S. Against measured couplings, HSE06's median error in size was 7% for nuclei other than transition-metal guests' own, which passed our check, and 39% for those, which missed it: d³ and d⁵ ions were too small, and the d⁷ and d⁸ ions of Co, Ni and Cu too large."], "members": [{"member": "Fe_Ga, S = 3/2", "note": "has opposed spins", "HSE06": 15.4, "DD-PBE0": 15.2, "r²SCAN": 17.0, "PBEsol": 13.6}, {"member": "Mn_Ga, S = 1", "HSE06": -8.1, "DD-PBE0": -6.46, "r²SCAN": -4.38, "PBEsol": -3.82}, {"member": "v_N, S = 1/2", "note": "never the lowest charge. In PBEsol this coupling differs between the one k-point and a mesh by 22% of the larger.", "HSE06": 11.4, "DD-PBE0": 11.2, "r²SCAN": 12.7, "PBEsol": 10.6}], "agreement": {"margin": 1.0, "all methods": {"on_each_member's_sign": {"agree": 3, "disagree": 0}, "on_each_pair's_order": {"agree": 3, "disagree": 0}}, "DD-PBE0 against HSE06": {"on_each_member's_sign": {"agree": 3, "disagree": 0}, "on_each_pair's_order": {"agree": 3, "disagree": 0}, "mean_difference": 0.413, "mean_absolute_difference_as_percent_of_the_mean_size": 5.8, "mean_absolute_difference_in_changes_between_members_as_percent_of_their_mean_size": 7.8}, "r²SCAN against HSE06": {"on_each_member's_sign": {"agree": 3, "disagree": 0}, "on_each_pair's_order": {"agree": 3, "disagree": 0}, "mean_difference": 2.21, "mean_absolute_difference_as_percent_of_the_mean_size": 19.0, "mean_absolute_difference_in_changes_between_members_as_percent_of_their_mean_size": 10.3}, "PBEsol against HSE06": {"on_each_member's_sign": {"agree": 3, "disagree": 0}, "on_each_pair's_order": {"agree": 3, "disagree": 0}, "mean_difference": 0.56, "mean_absolute_difference_as_percent_of_the_mean_size": 19.7, "mean_absolute_difference_in_changes_between_members_as_percent_of_their_mean_size": 25.9}}}]}